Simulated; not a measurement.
{"material": "P-6m2 WC(11-20) on Pbcn MgNb₂O₆(100)", "family": "metals on semiconductors and insulators", "design": {"substrate": "MgNb2O6", "film": "WC", "fit": 1}, "method": "One abrupt interface between two stoichiometric slabs in vacuum, at 0 K, with the film strained to the substrate. Indices are on the axes of each space group's standard setting. Each crystal was relaxed beforehand in r²SCAN+rVV10 in VASP. The learned potential PET-MAD ranked its faces and endings, and with D3 chose the arrangement, and but for magnetic metals and some other magnets set the film's thinning and inner displacements and each slab's far face, which DFT holds as they are. r²SCAN+rVV10 in our DFT code (PAW, 480 eV, dipole correction) relaxed up to 6 Å on each side of the interface, and the same atoms of each slab alone, for up to three pairs of endings. The values are those of the pair with the highest work of separation less the cost of its two cuts, which is the potential's less what the bare slabs gain in DFT. Band edges are those of the unstrained bulk crystals in HSE06, plus any spin–orbit shift from r²SCAN in VASP, lined up by the atoms' potentials in each slab's middle, and followed to the interface along any field there.", "check_against_measurements": {"summary": "The barriers were compared with published measurements on 249 pairs, whatever face was measured and with a pair's two barriers related by its measured gap, and were 0.45 eV off for electrons and 0.53 for holes (root mean square), with the largest misses on wide gaps. Their differences between two substrates under one metal beat predicting none, though for electrons only narrowly without the gaps of over 5 eV, but those between two metals on one substrate didn't: they were 0.44 eV off against 0.38, though 70% of those measured at 0.2 eV or more had the right sign. The works were compared with those of 62 pairs, mostly from liquid drops on ceramics or glass and then raised by 28% (the median by which the solid metals' calculated surface energies exceed their liquids' measured surface tensions), and were 0.76 J/m² too high on average, most of all on nitrides, SiC and diamond, and their differences were worse than predicting none (1.04 against 0.54 J/m²). The dipole is unchecked. Where two metals' barriers were calculated to differ by 0.65 eV or more, the measured difference was typically a third of that, so a ranking of metals is the calculation's, and may not hold in real contacts. The 25 electron barriers that were calculated at 0.6 eV or less, with 1.5 eV or more for holes, were 0.5 eV too low on average. About a fifth of the library was added after this comparison: most of its magnets, ordered alloys and semimetals, every crystal of over 24 atoms, and those with Pr, Nd or a noble gas. Eleven electron barriers with those metals, seven of them Cr's, were then 0.77 eV off, or 0.43 without Cr on BN, which was 2.2 eV too low. Three more were stopped unfinished.", "properties": {"electron barrier": {"bar": "missed, with an error in a change of substrate of 0.63 eV, against a bar of 0.40 and 1.31 for predicting no change", "least_change_taken_as_resolved": "0.65 eV"}, "hole barrier": {"bar": "missed, with an error in a change of substrate of 0.80 eV, against a bar of 0.40 and 1.71 for predicting no change", "least_change_taken_as_resolved": "0.8 eV"}}, "failed": {"a barrier's change between two metals on one substrate": "an error of 0.44 eV, against a bar of 0.40 and 0.38 for predicting no change", "work of separation": "an error in a change of 1.04 J/m², against a bar of 0.45 and 0.54 for predicting no change"}}, "known_limit": "Against measurements of liquid metals on crystals with a gap, this method's works of separation did worse than predicting no change. They are those of ideal, clean faces, and can be many times the measured ones, above all on diamond, SiC and nitrides.", "warnings": ["Only those faces of MgNb₂O₆ that have small cells were tried, so it may have one of lower energy.", "Nothing tests how far the two crystals would react in time, or whether this interface could be grown. Other faces, endings or oxygen contents can give very different values."], "caution": "Some of these results are doubtful; see the notes after them.", "substrate": {"formula": "MgNb2O6", "space_group": "Pbcn", "lattice_lengths_A": [14.157, 5.684, 5.014], "face": "(100)", "cells_in_the_ending": 1, "outer_planes_before_relaxing": "Mg, O₄ at 1.2 Å, Nb₂ at 2.3 Å (the cut goes through a plane of Mg₂, and leaves it partly filled, with Mg)", "on_the_relaxed_bare_face": "each element's outermost atom lies at a depth of 0.0 Å for Mg, 0.4 Å for O and 1.5 Å for Nb", "hse06_gap_eV": 5.18, "r2scan_rvv10_gap_without_spin_orbit_coupling_eV": 4.09, "spin_orbit_coupling_included": true, "bare_ionisation_energy_eV": 6.73, "bare_electron_affinity_eV": 1.55}, "film": {"formula": "WC", "space_group": "P-6m2", "lattice_lengths_A": [2.905, 2.905, 2.833], "face": "(11-20)", "cells_in_the_ending": 1, "outer_planes_before_relaxing": "WC, WC at 1.5 Å, WC at 2.9 Å", "on_the_relaxed_bare_face": "each element's outermost atom lies at a depth of 0.0 Å for W and 0.1 Å for C", "note": "The lattice lengths are the unstrained crystal's, and the bare levels the strained film's.", "bare_work_function_eV": 4.77}, "fit": "2 cells of WC(11-20) on 1 of MgNb₂O₆(100), with [1-100] along [001], in 28.5 Å² and 86 atoms; the film is strained by +0.3% and −0.3% in the plane and +0.1% along its normal", "values": {"electron_barrier_eV": 0.84, "hole_barrier_eV": 4.34, "work_of_separation_J_per_m2": 1.89, "shortest_distance_across_A": 2.09, "interface_dipole_eV": 2.38}, "standard_errors": {}, "definitions": {"electron_barrier_eV": "The substrate's conduction edge less the Fermi level.", "hole_barrier_eV": "The Fermi level less the substrate's valence edge.", "work_of_separation_J_per_m2": "The energy to part the interface into two relaxed slabs, with the film still strained.", "shortest_distance_across_A": "The shortest distance between an atom of the substrate and one of the film.", "interface_dipole_eV": "How far joining raises the film's levels against the substrate's, from where a common vacuum level puts them."}, "search": ["the learned potential PET-MAD, with D3's dispersion, relaxed 32 placings, and has a work of separation of 2.22 J/m² for this one", "MgNb₂O₆ ends, before relaxing and in one cell of its face, in Mg, O₄ at 1.2 Å, Nb₂ at 2.3 Å (the cut goes through a plane of Mg₂, and leaves it partly filled, with Mg)", "WC ends, before relaxing and in one cell of its face, in WC, WC at 1.5 Å, WC at 2.9 Å"], "other_endings": [], "bonding": "shortest distance across 2.09 Å (W–O, the film's atom first); contacts within 1.17 times their covalent radii and 0.7 Å of both atoms' shortest: W–O 7.0 per nm² at 2.09–2.25 Å, C–Mg 3.5 per nm² at 2.27 Å, W–Mg 3.5 per nm² at 2.87 Å", "structure": {"cell_A": [[5.014, 0.0, 0.0], [0.0, 5.684, 0.0], [0.0, 0.0, 44.8]], "symbols": "Mg O O O O Nb Nb O O O O Nb Nb O O O O Mg Mg O O O O Nb Nb O O O O Nb Nb O O O O Mg Mg O O O O Nb Nb O O O O Nb Nb O O O O Mg W C W C W C W C W C W C W C W C W C W C W C W C W C W C W C W C", "substrate_atoms": 54, "positions_from_the_learned_potential_A": [[4.0, 4.14, 6.52], [3.19, 2.43, 6.86], [0.67, 3.43, 7.04], [0.05, 0.31, 7.08], [2.66, 5.32, 7.14], [3.71, 1.19, 8.03], [1.22, 4.66, 8.2], [2.06, 0.81, 9.26], [4.57, 4.96, 9.34], [4.62, 2.15, 9.48], [2.13, 3.56, 9.52], [1.23, 1.8, 10.71], [3.75, 3.89, 10.72], [2.87, 2.24, 11.63], [0.36, 3.44, 11.63], [0.44, 0.64, 11.85], [2.95, 5.04, 11.85], [3.76, 0.94, 12.97], [1.25, 4.75, 12.97], [4.57, 5.04, 14.09], [2.07, 0.64, 14.09], [2.15, 3.44, 14.31], [4.65, 2.24, 14.31], [3.77, 3.89, 15.23], [1.26, 1.79, 15.23], [0.4, 3.54, 16.43], [2.91, 2.14, 16.43], [2.91, 4.98, 16.59], [0.4, 0.7, 16.59], [1.26, 4.64, 17.79], [3.77, 1.05, 17.79], [4.65, 5.08, 18.7], [2.15, 0.6, 18.7], [2.07, 3.49, 18.93], [4.57, 2.2, 18.93], [1.25, 1.9, 20.05], [3.76, 3.78, 20.05], [2.95, 2.2, 21.17], [0.44, 3.49, 21.17], [0.36, 0.6, 21.39], [2.87, 5.08, 21.39], [3.74, 1.08, 22.31], [1.24, 4.68, 22.25], [2.14, 0.69, 23.52], [4.57, 4.99, 23.48], [4.52, 2.18, 23.7], [2.09, 3.53, 23.71], [1.29, 1.78, 24.92], [3.72, 3.91, 24.77], [2.72, 2.18, 26.19], [0.28, 3.35, 25.67], [0.43, 0.48, 25.71], [2.98, 4.83, 26.26], [0.94, 4.74, 26.85], [0.81, 2.09, 38.28], [2.27, 3.51, 38.25], [3.22, 2.1, 36.98], [4.88, 3.51, 36.95], [0.71, 2.1, 35.48], [2.39, 3.52, 35.48], [3.22, 2.1, 34.04], [4.9, 3.52, 34.03], [0.72, 2.1, 32.57], [2.39, 3.52, 32.58], [3.23, 2.1, 31.12], [4.9, 3.52, 31.12], [0.71, 2.1, 29.63], [2.41, 3.51, 29.64], [3.29, 2.1, 28.19], [4.78, 3.5, 28.37], [0.81, 4.94, 38.28], [2.27, 0.67, 38.25], [3.22, 4.94, 36.98], [4.88, 0.67, 36.95], [0.71, 4.94, 35.48], [2.39, 0.67, 35.48], [3.22, 4.94, 34.04], [4.9, 0.67, 34.03], [0.72, 4.94, 32.57], [2.39, 0.67, 32.58], [3.23, 4.94, 31.13], [4.9, 0.68, 31.12], [0.72, 4.94, 29.64], [2.41, 0.69, 29.64], [3.32, 4.95, 28.3], [4.78, 0.68, 28.36]], "relaxed_positions_A": [[4.0, 4.14, 6.52], [3.19, 2.43, 6.86], [0.67, 3.43, 7.04], [0.05, 0.31, 7.08], [2.66, 5.32, 7.14], [3.71, 1.19, 8.03], [1.22, 4.66, 8.2], [2.06, 0.81, 9.26], [4.57, 4.96, 9.34], [4.62, 2.15, 9.48], [2.13, 3.56, 9.52], [1.23, 1.8, 10.71], [3.75, 3.89, 10.72], [2.87, 2.24, 11.63], [0.36, 3.44, 11.63], [0.44, 0.64, 11.85], [2.95, 5.04, 11.85], [3.76, 0.94, 12.97], [1.25, 4.75, 12.97], [4.57, 5.04, 14.09], [2.07, 0.64, 14.09], [2.15, 3.44, 14.31], [4.65, 2.24, 14.31], [3.77, 3.89, 15.23], [1.26, 1.79, 15.23], [0.4, 3.54, 16.43], [2.91, 2.14, 16.43], [2.91, 4.98, 16.59], [0.4, 0.7, 16.59], [1.26, 4.64, 17.79], [3.77, 1.05, 17.79], [4.65, 5.08, 18.7], [2.15, 0.6, 18.7], [2.07, 3.49, 18.93], [4.57, 2.2, 18.93], [1.25, 1.9, 20.05], [3.76, 3.78, 20.05], [2.95, 2.2, 21.17], [0.44, 3.49, 21.17], [0.36, 0.6, 21.39], [2.87, 5.08, 21.39], [3.75, 1.07, 22.33], [1.24, 4.66, 22.28], [2.14, 0.69, 23.52], [4.59, 4.99, 23.48], [4.54, 2.17, 23.69], [2.1, 3.54, 23.7], [1.28, 1.79, 24.92], [3.71, 3.91, 24.82], [2.76, 2.26, 26.08], [0.28, 3.36, 25.7], [0.46, 0.49, 25.75], [3.0, 4.87, 26.28], [1.0, 4.72, 26.87], [0.9, 2.16, 38.33], [2.36, 3.58, 38.3], [3.31, 2.17, 37.03], [4.98, 3.58, 37.0], [0.8, 2.16, 35.53], [2.49, 3.58, 35.53], [3.32, 2.17, 34.09], [4.99, 3.58, 34.08], [0.81, 2.16, 32.63], [2.48, 3.58, 32.64], [3.32, 2.17, 31.18], [4.99, 3.59, 31.18], [0.8, 2.16, 29.71], [2.49, 3.57, 29.7], [3.34, 2.15, 28.25], [4.85, 3.57, 28.43], [0.9, 5.01, 38.33], [2.36, 0.74, 38.3], [3.31, 5.01, 37.03], [4.98, 0.74, 37.0], [0.8, 5.01, 35.53], [2.49, 0.74, 35.53], [3.32, 5.01, 34.09], [4.99, 0.74, 34.08], [0.81, 5.01, 32.63], [2.48, 0.74, 32.64], [3.32, 5.01, 31.19], [4.99, 0.75, 31.18], [0.81, 5.01, 29.72], [2.49, 0.76, 29.71], [3.38, 5.01, 28.33], [4.86, 0.75, 28.43]], "largest_force_eV_per_A": 0.052}, "notes_on_the_results": {"warnings": ["MgNb₂O₆'s bare levels, and so the dipole, are those of its partly filled plane, and may be far from a real surface's. So may the line-up, where the crystals hardly bond."]}, "run_times": ["structure search with the learned potential PET-MAD and D3 (86 atoms): 130 s on 16 vCPUs (Intel Xeon).", "r²SCAN+rVV10 potentials and edges of a bulk crystal in our DFT code (36 atoms): 7 s on 16 vCPUs (AMD EPYC).", "HSE06 band edges of a bulk crystal in our DFT code (36 atoms): 15 s on 60 vCPUs (AMD EPYC).", "r²SCAN+rVV10 relaxation of a slab in our DFT code, 3 runs (32 to 86 atoms): 52 to 412 s each on 16 vCPUs (Intel Xeon).", "r²SCAN+rVV10 single point of a slab in our DFT code, 3 runs (32 to 86 atoms): 25 to 89 s each on 16 vCPUs (AMD EPYC, Intel Xeon)."]}